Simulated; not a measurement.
{"series": "Adsorption of the hydrides of Si, P, S and Cl on α-cristobalite SiO₂(101) with 2.4 OSiMe₃ and 2.4 OH per nm²", "what_changes": "the element", "about": "These values are gathered from the members' own records, and the series may have further members that aren't given here. A pair of members is compared in the methods that have both. The methods disagree on it if two put it in opposite orders, each by more than any stated margin, and it's otherwise too close to tell if one is within that margin. Signs are counted likewise. A percentage is null where the mean size is within the margin. Agreement between methods doesn't show that they're right.", "quantities": [{"quantity": "adsorption energy, in eV", "methods_and_checks": ["Plane-wave PAW DFT, with one adsorbate in a periodic slab's cell. A learned potential proposed the poses, r²SCAN+rVV10 relaxed the best, and the other functionals took its lowest structure, which they relaxed again on metals and left as it was elsewhere, so another form may be lower in them. Each value is for the lowest structure found in which the adsorbate stays whole, counted from the clean slab and the free adsorbate, and is negative for binding. A member that reacted in every start, or in effect in its lowest structure, is missing. Reactions weren't searched for and no barrier was calculated, so a member with no remark on a lower product may be only metastable too. Members can also differ in their cell, as each one's coverage shows, and unlike surfaces in their slab's thickness and in how fully they're ended."], "members": [{"member": "SiH4", "note": "0.6 per nm²; no bond to the surface, reaching below the outermost atoms; its class is unchecked against measurements", "r²SCAN+rVV10": -0.28, "rev-vdW-DF2": -0.25, "RPBE-D3": -0.24, "HSE06-D3": -0.35, "ωB97M-V": -0.34}, {"member": "PH3", "note": "0.6 per nm²; no bond to the surface, reaching below the outermost atoms; its class is unchecked against measurements", "r²SCAN+rVV10": -0.34, "rev-vdW-DF2": -0.32, "RPBE-D3": -0.28, "HSE06-D3": -0.42, "ωB97M-V": -0.37}, {"member": "H2S", "note": "0.6 per nm²; hydrogen-bonded, reaching below the outermost atoms; its class is unchecked against measurements", "r²SCAN+rVV10": -0.48, "rev-vdW-DF2": -0.45, "RPBE-D3": -0.43, "HSE06-D3": -0.52, "ωB97M-V": -0.46}, {"member": "HCl", "note": "0.6 per nm²; hydrogen-bonded, reaching below the outermost atoms; its class is unchecked against measurements; its own record has a doubt", "r²SCAN+rVV10": -0.49, "rev-vdW-DF2": -0.48, "RPBE-D3": -0.41, "HSE06-D3": -0.49, "ωB97M-V": -0.45}], "agreement": {"margin": 0.05, "all methods": {"on_each_member's_sign": {"agree": 4, "disagree": 0}, "on_each_pair's_order": {"agree": 4, "disagree": 0, "too_close_to_tell": 2}}, "rev-vdW-DF2 against r²SCAN+rVV10": {"on_each_member's_sign": {"agree": 4, "disagree": 0}, "on_each_pair's_order": {"agree": 5, "disagree": 0, "too_close_to_tell": 1}, "mean_difference": 0.0225, "mean_absolute_difference_as_percent_of_the_mean_size": 5.7, "mean_absolute_difference_in_changes_between_members_as_percent_of_their_mean_size": 9.1}, "RPBE-D3 against r²SCAN+rVV10": {"on_each_member's_sign": {"agree": 4, "disagree": 0}, "on_each_pair's_order": {"agree": 4, "disagree": 0, "too_close_to_tell": 2}, "mean_difference": 0.0575, "mean_absolute_difference_as_percent_of_the_mean_size": 14.5, "mean_absolute_difference_in_changes_between_members_as_percent_of_their_mean_size": 16.9}, "HSE06-D3 against r²SCAN+rVV10": {"on_each_member's_sign": {"agree": 4, "disagree": 0}, "on_each_pair's_order": {"agree": 5, "disagree": 0, "too_close_to_tell": 1}, "mean_difference": -0.0475, "mean_absolute_difference_as_percent_of_the_mean_size": 11.9, "mean_absolute_difference_in_changes_between_members_as_percent_of_their_mean_size": 35.1}, "ωB97M-V against r²SCAN+rVV10": {"on_each_member's_sign": {"agree": 4, "disagree": 0}, "on_each_pair's_order": {"agree": 4, "disagree": 0, "too_close_to_tell": 2}, "mean_difference": -0.0075, "mean_absolute_difference_as_percent_of_the_mean_size": 9.4, "mean_absolute_difference_in_changes_between_members_as_percent_of_their_mean_size": 45.5}}}]}